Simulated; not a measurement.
{"series": "Adsorption of H2S and the thiols, RSH, on TiN(111), with a full layer of NH in the places of the next N, beyond DFT", "what_changes": "the group R", "about": "These values are gathered from the members' own records, and the series may have further members that aren't given here. A pair of members is compared in the methods that have both. The methods disagree on it if two put it in opposite orders, each by more than any stated margin, and it's otherwise too close to tell if one is within that margin. Signs are counted likewise. A percentage is null where the mean size is within the margin. Agreement between methods doesn't show that they're right.", "quantities": [{"quantity": "adsorption energy, in eV", "methods_and_checks": ["Plane-wave PAW DFT, with one adsorbate in a periodic slab's cell. A learned potential proposed the poses, r²SCAN+rVV10 relaxed the best, and the other functionals took its lowest structure, which they relaxed again on metals and left as it was elsewhere, so another form may be lower in them. Each value is for the lowest structure found in which the adsorbate stays whole, counted from the clean slab and the free adsorbate, and is negative for binding. A member that reacted in every start, or in effect in its lowest structure, is missing. Reactions weren't searched for and no barrier was calculated, so a member with no remark on a lower product may be only metastable too. Members can also differ in their cell, as each one's coverage shows, and unlike surfaces in their slab's thickness and in how fully they're ended. The methods beyond DFT are single points on r²SCAN+rVV10's structures. The RPA takes the whole slab and PBEsol's orbitals, and rSE adds renormalised single excitations. A CCSD(T)-corrected value is RPA+rSE's on the slab, or failing that r²SCAN+rVV10's, plus CCSD(T)'s difference from it on a capped cluster."], "members": [{"member": "H2S", "note": "1.1 per nm²; no bond to the surface; in r²SCAN+rVV10 its class is unchecked against measurements; in RPA its class is unchecked against measurements", "RPA": -0.18, "r²SCAN+rVV10": -0.26, "rev-vdW-DF2": -0.22, "vdW-DF2": -0.21}, {"member": "EtSH", "note": "1.1 per nm²; no bond to the surface; in r²SCAN+rVV10 its class is unchecked against measurements; in RPA its class is unchecked against measurements", "RPA": -0.32, "r²SCAN+rVV10": -0.43, "rev-vdW-DF2": -0.37, "vdW-DF2": -0.36}], "agreement": {"margin": 0.05, "all methods": {"on_each_member's_sign": {"agree": 2, "disagree": 0}, "on_each_pair's_order": {"agree": 1, "disagree": 0}}, "r²SCAN+rVV10 against RPA": {"on_each_member's_sign": {"agree": 2, "disagree": 0}, "on_each_pair's_order": {"agree": 1, "disagree": 0}, "mean_difference": -0.095, "mean_absolute_difference_as_percent_of_the_mean_size": 38.0, "mean_absolute_difference_in_changes_between_members_as_percent_of_their_mean_size": 21.4}, "rev-vdW-DF2 against RPA": {"on_each_member's_sign": {"agree": 2, "disagree": 0}, "on_each_pair's_order": {"agree": 1, "disagree": 0}, "mean_difference": -0.045, "mean_absolute_difference_as_percent_of_the_mean_size": 18.0, "mean_absolute_difference_in_changes_between_members_as_percent_of_their_mean_size": 7.1}, "vdW-DF2 against RPA": {"on_each_member's_sign": {"agree": 2, "disagree": 0}, "on_each_pair's_order": {"agree": 1, "disagree": 0}, "mean_difference": -0.035, "mean_absolute_difference_as_percent_of_the_mean_size": 14.0, "mean_absolute_difference_in_changes_between_members_as_percent_of_their_mean_size": 7.1}}}]}